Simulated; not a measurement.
{"formula": "Rh3PdSn4", "space_group": "Pm", "property": "plasma frequency and Fermi velocity", "method": {"name": "r²SCAN", "program": "The DFT code and BoltzTraP2 26.3.1", "known_error": "In our tests on 28 metals, its plasma frequencies missed the measured ones by 13% in the median and were mostly too high, most of all in the magnets Fe and FeSn, at 1.7 and 2.6 times the measured."}, "notes": ["BoltzTraP2 interpolated the bands from 364 irreducible k-points. The sums over the Fermi surface are at 300 K, without spin–orbit coupling. The plasma frequency is Drude's, unscreened. All electrons are taken to have one mean free path λ, which isn't calculated. Correlations that make electrons heavier are left out."], "structure": {"cell": {"a": 5.827, "b": 3.938, "c": 6.581, "beta": 90.11}, "sites": [["Rh", "1a", 0, 0, 0], ["Rh", "1a", 0.4997, 0, 0.0739], ["Rh", "1b", 0.016, 0.5, 0.5802], ["Pd", "1b", 0.5184, 0.5, 0.4987], ["Sn", "1a", 0.2985, 0, 0.7033], ["Sn", "1a", 0.8129, 0, 0.373], ["Sn", "1b", 0.2104, 0.5, 0.1975], ["Sn", "1b", 0.7168, 0.5, 0.8835]], "relaxed_in": "r²SCAN", "starting_structure": "a guess, made by putting other elements into another crystal's structure, and relaxing or resizing it with learned potentials"}, "values": {"plasma_frequency_eV": 4.74, "rms_fermi_velocity_1e5_m_per_s": 6.26, "resistivity_times_mean_free_path_1e-16_ohm_m2": 14.9, "lowest_plasma_frequency_eV": 3.04, "highest_plasma_frequency_eV": 5.92, "resistivity_times_mean_free_path_along_best_axis_1e-16_ohm_m2": 9.99, "resistivity_times_mean_free_path_along_worst_axis_1e-16_ohm_m2": 30.0}, "ground_state": {"method": "r²SCAN", "program": "dft", "energy_above_hull_meV_per_atom": 0, "magnetic_order": "none"}, "notes_on_the_results": {"notes": ["The plasma frequency is 5.92 eV along b, 4.81 at 2° from the normal to the ab plane and 3.04 at 2° from a, with a root mean square of 4.74. On their own k-mesh, these sums have 0.41 states per eV and atom at the Fermi level.", "The resistivity times λ is 9.99 × 10⁻¹⁶ Ω m² along b, 14.6 at 2° from the normal to the ab plane and 30.0 at 2° from a, with a harmonic mean of 14.9."]}, "run_times": {"this_property": ["r²SCAN single point with band energies, 3 runs (8 atoms, 280 k-points): from 14 s (bands at 140 k-points) to 22 s (bands at 320 k-points) on 16 vCPUs (AMD EPYC), summing to 56 s.", "BoltzTraP2, band interpolation and Boltzmann transport, 2 runs (8 atoms, 5 bands): 5 s (140 irreducible k-points) and 7 s (364 irreducible k-points) on 4 vCPUs (AMD EPYC).", "Together these used 16 vCPU-minutes."]}}